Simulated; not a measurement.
{"material": "amorphous Si₃₆Ta₃₅La₂₉ oxynitride with 23% N", "family": "silicate, aluminate and oxynitride glasses", "design": {"Al": 0, "Mg": 0, "Sr": 0, "La": 29, "Y": 0, "Sc": 0, "Ta": 35, "Ti": 0, "nitrogen": 23}, "nominal_atomic_percent": {"Si": 12.76, "Ta": 12.41, "La": 10.28, "O": 49.7, "N": 14.85}, "method": "One small cell of this glass, which a learned potential quenched from the melt. r²SCAN in the DFT code relaxed the atoms without spin, in a cell whose volume the potential had set, and HSE06 was run on the result. A gap lies between a cell's highest filled and lowest empty levels at Γ, so tail and defect states count. The formation energy is from the elements' crystals and O₂ and N₂ molecules, with no correction. The quench is many orders of magnitude faster than any real melt's, and the glass has no hydrogen or pores, so a deposited film may be denser or lighter. This composition may crystallise, unmix or lose nitrogen when it is really melted.", "check_against_measurements": "None of these values has been checked against measurements.", "atoms_in_the_cell": {"La": 8, "N": 11, "O": 38, "Si": 10, "Ta": 9}, "shows_crystalline_order": false, "formation_energy_ev_per_atom": -2.737, "r2scan_gap_ev": 2.817, "hse06_gap_ev": 3.726, "relaxation": {"converged": true, "steps": 8, "energy_change_ev": -0.284, "largest_force_left_ev_per_angstrom": 0.042}, "structure_from_the_learned_potential": {"cubic_cell_side_angstrom": 10.298, "positions_angstrom": {"La": [[3.987, 7.861, 5.111], [1.23, 4.809, 10.227], [7.126, 9.697, 0.767], [2.535, 8.653, 8.794], [6.469, 0.529, 7.074], [0.709, 4.16, 4.496], [4.889, 6.844, 1.274], [9.223, 8.106, 7.419]], "N": [[10.008, 2.025, 5.709], [7.573, 3.688, 9.453], [8.064, 7.295, 5.038], [2.322, 4.569, 8.042], [0.322, 0.237, 3.45], [9.413, 2.529, 3.052], [6.144, 4.506, 4.558], [2.263, 0.376, 1.901], [2.276, 1.822, 6.837], [8.298, 5.566, 7.415], [4.521, 1.813, 1.101]], "O": [[4.887, 3.131, 8.585], [9.074, 5.827, 10.111], [8.356, 9.936, 5.675], [6.554, 6.163, 9.309], [8.741, 0.958, 8.122], [6.823, 1.37, 9.862], [0.676, 5.71, 6.065], [7.534, 7.415, 1.34], [3.907, 3.327, 3.35], [4.057, 5.967, 3.537], [7.244, 1.869, 4.495], [5.808, 9.41, 5.377], [3.781, 9.713, 6.991], [6.727, 8.621, 8.118], [2.936, 0.413, 9.647], [1.976, 3.03, 1.615], [9.977, 3.163, 0.647], [10.246, 7.528, 1.549], [1.144, 5.619, 2.761], [8.656, 4.64, 4.527], [6.73, 3.526, 1.758], [4.642, 9.382, 0.928], [2.453, 6.97, 0.93], [5.752, 8.033, 3.202], [7.928, 9.987, 2.98], [9.363, 0.797, 0.673], [4.5, 7.44, 9.077], [2.84, 10.256, 4.666], [0.137, 2.746, 8.588], [3.627, 4.383, 5.636], [2.743, 7.111, 6.835], [8.941, 8.473, 9.761], [0.678, 9.731, 7.422], [4.623, 1.731, 6.079], [4.26, 4.317, 0.819], [0.858, 6.772, 8.514], [1.946, 8.236, 3.277], [5.741, 6.579, 6.711]], "Si": [[3.346, 0.687, 6.108], [3.607, 0.37, 0.822], [1.873, 9.917, 3.332], [4.488, 4.58, 4.243], [1.399, 7.089, 2.177], [5.853, 7.236, 8.23], [7.914, 5.277, 9.016], [1.671, 5.984, 7.298], [3.617, 3.099, 1.769], [8.958, 7.304, 0.578]], "Ta": [[9.101, 0.966, 4.398], [0.376, 1.334, 7.304], [0.402, 1.614, 1.824], [3.511, 3.33, 7.24], [7.416, 5.681, 5.73], [7.144, 8.763, 4.228], [5.804, 2.99, 0.02], [8.844, 2.215, 9.631], [7.522, 3.42, 3.485]]}}, "structure_relaxed_by_dft": {"cubic_cell_side_angstrom": 10.298, "positions_angstrom": {"La": [[3.95, 7.857, 5.141], [1.196, 4.838, 10.228], [7.16, 9.684, 0.809], [2.517, 8.638, 8.81], [6.424, 0.504, 7.103], [0.724, 4.111, 4.478], [4.884, 6.853, 1.317], [9.184, 8.167, 7.406]], "N": [[9.968, 1.982, 5.691], [7.593, 3.671, 9.356], [8.07, 7.34, 5.14], [2.382, 4.566, 8.058], [0.323, 0.25, 3.403], [9.413, 2.546, 3.04], [6.156, 4.572, 4.507], [2.286, 0.397, 1.874], [2.262, 1.845, 6.842], [8.308, 5.69, 7.438], [4.54, 1.83, 1.038]], "O": [[4.908, 3.072, 8.581], [9.061, 5.795, 10.147], [8.28, 9.984, 5.641], [6.539, 6.133, 9.336], [8.77, 0.92, 8.154], [6.864, 1.406, 9.97], [0.714, 5.633, 6.057], [7.541, 7.391, 1.379], [3.918, 3.336, 3.312], [4.027, 5.97, 3.548], [7.198, 1.902, 4.413], [5.774, 9.381, 5.42], [3.733, 9.7, 6.976], [6.701, 8.598, 8.123], [2.971, 0.405, 9.624], [2.0, 3.037, 1.568], [9.974, 3.159, 0.644], [10.243, 7.53, 1.541], [1.147, 5.625, 2.767], [8.67, 4.626, 4.593], [6.78, 3.555, 1.738], [4.665, 9.381, 0.949], [2.438, 6.978, 0.929], [5.738, 8.022, 3.249], [7.909, 9.967, 3.013], [9.473, 0.758, 0.643], [4.493, 7.437, 9.109], [2.814, 10.286, 4.654], [0.123, 2.765, 8.569], [3.651, 4.355, 5.628], [2.722, 7.091, 6.857], [8.918, 8.442, 9.773], [0.688, 9.75, 7.372], [4.63, 1.702, 6.077], [4.3, 4.323, 0.809], [0.83, 6.706, 8.525], [1.946, 8.254, 3.266], [5.711, 6.527, 6.739]], "Si": [[3.335, 0.694, 6.103], [3.643, 0.367, 0.79], [1.885, 9.935, 3.303], [4.489, 4.58, 4.225], [1.389, 7.095, 2.18], [5.828, 7.209, 8.246], [7.921, 5.286, 9.017], [1.657, 5.957, 7.309], [3.639, 3.096, 1.734], [8.944, 7.28, 0.593]], "Ta": [[9.086, 0.981, 4.318], [0.349, 1.32, 7.279], [0.434, 1.63, 1.799], [3.529, 3.324, 7.241], [7.424, 5.713, 5.757], [7.113, 8.767, 4.275], [5.835, 3.054, 0.016], [8.871, 2.216, 9.624], [7.513, 3.473, 3.505]]}}, "run_times": ["a learned potential's quench at 7 K/ps in LAMMPS, 4 melts to a run, 4 runs (400 to 403 atoms): 2,966 to 3,044 s each on 4 vCPUs (AMD EPYC).", "a learned potential's quench of 6 small cells in LAMMPS (79 atoms): 172 s on 4 vCPUs (AMD EPYC).", "r²SCAN relaxation, 6 runs (76 to 82 atoms): 51 to 113 s each on 16 vCPUs (AMD EPYC, Intel Xeon).", "r²SCAN single point, 6 runs (76 to 82 atoms): 10 to 17 s each on 16 vCPUs (Intel Xeon).", "HSE06 single point, 6 runs (76 to 82 atoms): 22 to 38 s each on 16 vCPUs (Intel Xeon)."]}